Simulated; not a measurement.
{"property": "binding of a point defect to a dislocation", "host": "Rh", "host_structure": "fcc", "dislocation": "1/2⟨110⟩ edge dislocation", "burgers_vector": "1/2⟨110⟩, 2.67 Å long", "line": "⟨112⟩", "glide_plane": "{111}", "defect": "Ga in place of Rh", "series": ["Substitutes for Rh, and its vacancy, at the 1/2⟨110⟩ edge dislocation in Rh, by defect", "Ga in place of Rh at the dislocations of Rh, by dislocation", "Substitutional Ga at the 1/2⟨110⟩ edge dislocation in fcc elements, by host"], "definition": "The defect's energy in the perfect crystal less that at its best place found at the core, each over the same cell without it, so that a positive value means attraction. The defect is defined by the atoms added and removed, and may take any shape.", "cell": "A periodic cell of 744 atoms, 9.3 Å long along the line, has two straight dislocations of opposite sign. Each lies 24 Å from the nearest other, and the cell was strained to cancel its mean normal stresses across the line, which leaves shear stresses of up to 1.4 GPa. Like dislocations repeat every 42 Å on a glide plane, which makes a split or spread core narrower than a lone one. One dislocation takes the defect.", "method": "Plane-wave PAW DFT in our DFT code, at 0 K, with no vibrations or spin–orbit coupling. Every run has a cutoff of 330 eV (the middle of its fade, and below the program's default for many elements), with our DFT code's larger frozen core for Rh, and Gaussian smearing of 0.25 eV. PBEsol relaxed the structures, at its own lattice. The values in r²SCAN and RPBE are single points on those, scaled to each one's own volume. Each supercell's energy follows our DFT code's search for lower electronic states, magnetic ones included. The reference is a perfect supercell of 288 atoms with the same length along the line. Forces are under 0.02 eV/Å, with the atoms over 11 Å across the line from the defect held, on a 1×1×2 k-mesh that is shifted by a quarter step. Half-shifted meshes of 2×2×7 and 3×3×7 in the two cells, run from the same moments with no new search, change PBEsol's binding by +0.03 eV, which is added to each method's value. They also decide between places within 0.08 eV.", "search": "At the core the learned potential PET-MAD made 47 relaxations, from unlike sites and from random leaps. DFT relaxed 6 structures: the lowest of those and some sites picked for their strain or bonding. The perfect crystal was searched likewise, with 1 in DFT.", "known_errors": "This kind of calculation narrowly missed its check against measurements. r²SCAN gave 9 of 13 bindings within a factor of 1.5 (median error 18%), while H in Al, N in Fe, O in Ta and Ag in Al were 36 to 70% too weak. Differences between like cases had 13 of 16 signs right, but a median error of 53%, where 50% was allowed. That covers only the hosts Al, Fe, Ni, Cu, Ag, Ta and W. In a test with embedded-atom potentials, this cell bound a vacancy 16% more strongly in Al and 26% more strongly in Cu than a cell over twice as wide. In 5 DFT repeats, a line at least half as long again changed the binding by 0.015 eV (3%) on average. In 11 random cases, a search twice as wide and from another seed changed none by over 0.03 eV (3%). On nine bindings in Al, Cu, Mo and W, eight of them in smaller cells, r²SCAN in VASP differed by 0.012 eV (2%) on average, and by at most 0.035 eV (9%). On 27 in Al, Nb and Ta it differed by 0.029 eV (4%) on average, and most for Fe, whose moments differed too: by 0.12 eV (14%) in Ta, and by 0.23 eV in Nb, where our DFT code found no binding. In 58 tests of r²SCAN, PBEsol and RPBE on small cells, these settings gave forces within 0.5% of those at 600 eV with the default cores.", "binding_energy_eV": {"PBEsol": 0.34, "r²SCAN": 0.32, "RPBE": 0.28}, "agreement": "All find attraction. They span 0.06 eV, or 19% of their mean size.", "by_place": {"about": "PBEsol's binding at each unlike place that it relaxed, on the relaxations' mesh, plus the finer meshes' change of the best place's binding. So the other rows can be 0.1 eV off.", "columns": ["x from the core's middle (Å)", "y", "the clean site's volume (% over the crystal's)", "nearest atoms", "binding (eV)"], "rows": [[-2.4, -0.9, -2.0, "11 Rh at 2.49–2.78 Å", 0.34], [-3.6, -0.9, -2.2, "11 Rh at 2.50–2.76 Å", 0.34], [-4.2, 1.4, 7.6, "13 Rh at 2.57–3.19 Å", 0.31], [-4.9, -0.9, -2.3, "11 Rh at 2.50–2.74 Å", 0.29], [-3.7, -3.1, -3.2, "12 Rh at 2.56–2.74 Å", 0.06], [18.4, -0.3, 0.0, "12 Rh at 2.67–2.70 Å", 0.01, "between the dislocations"]]}, "structures_in_PBEsol": {"about": "Of the main states. Atoms are given in Å from the guest, with z along the line, and at the core y normal to {111}. The crystal's nearest neighbours are 2.67 Å apart. A Löwdin charge depends on its basis, and suits only a comparison of the two places.", "clean_core": {"atoms_unlike_the_crystal's_by_common_neighbour_analysis_in_4.63_ang_of_line": {"hcp": 10, "other": 8}}, "at_the_core": {"ang_from_the_core's_middle": 2.5, "side": "the extra half-plane's (compressed)", "clean_site's_Voronoi_volume_percent_over_the_crystal's": -2.0, "nearest_atoms": "11 Rh at 2.49–2.78 Å", "ang_off_its_site": 0.03, "host_atoms_that_moved_over_0.3_bonds": 0, "Lowdin_charge_e": -0.69, "moment_added_to_the_cell_muB": 0.0, "atoms": ["Ga 0.00 0.00 0.00", "Rh -2.49 0.02 0.14", "Rh 2.51 0.01 -0.03", "Rh -0.36 2.18 1.25", "Rh -1.25 -0.03 -2.24", "Rh 1.24 0.00 2.28", "Rh 1.24 -2.23 -0.68", "Rh 1.26 0.00 -2.35", "Rh -1.32 -2.23 -0.65", "Rh 1.14 2.22 -1.02", "Rh -1.29 -0.06 2.43", "Rh -0.04 -2.23 1.66", "Rh -1.84 2.25 -1.14", "Rh 2.55 2.21 1.31", "Rh -0.04 -2.23 -2.98", "Rh 2.52 -2.23 1.63", "Rh -2.62 -2.17 1.68"]}, "in_the_perfect_crystal": {"nearest_atoms": "12 Rh at 2.68 Å", "ang_off_its_site": 0.0, "host_atoms_that_moved_over_0.3_bonds": 0, "Lowdin_charge_e": -0.7, "moment_added_to_the_cell_muB": 0.0, "atoms": ["Ga 0.00 0.00 0.00", "Rh -1.34 0.00 -2.32", "Rh 1.34 0.00 2.32", "Rh -1.34 0.00 2.32", "Rh 1.34 0.00 -2.32", "Rh 1.34 -2.19 -0.77", "Rh -1.34 2.19 0.77", "Rh 0.00 -2.19 1.55", "Rh 0.00 2.19 -1.55", "Rh 2.68 0.00 0.00", "Rh -1.34 -2.19 -0.77", "Rh -2.68 0.00 0.00", "Rh 1.34 2.19 0.77", "Rh 2.67 2.18 -1.54", "Rh -2.67 -2.18 1.54", "Rh 2.67 -2.18 1.54", "Rh 0.00 -2.18 -3.08", "Rh 0.00 2.18 3.08", "Rh -2.67 2.18 -1.54"]}}, "run_times": ["PBEsol relaxation of the host alone in the dipole's cell, with a search for lower electronic states, in our DFT code (744 atoms): 226 s on one H200.", "a search of a defect's sites and shapes, with the learned potential PET-MAD, 2 runs (288 to 744 atoms): 85 to 190 s each on 16 vCPUs (Intel Xeon).", "PBEsol relaxation of the defect in the dipole's cell, with a search for lower electronic states, in our DFT code, 6 runs (744 atoms): 217 to 231 s each on one H100.", "PBEsol single point of the host alone in the dipole's cell, on a finer mesh, in our DFT code (744 atoms): 194 s on one H200.", "PBEsol single point of the defect in the dipole's cell, on a finer mesh, in our DFT code, which lacked memory, which ended unfinished, 3 runs: 4 to 5 s each on 32 vCPUs (Intel Xeon).", "PBEsol single point of the host alone in the dipole's cell, on a finer mesh, in our DFT code (744 atoms): 136 s on one H100.", "PBEsol single point of the defect in the dipole's cell, on a finer mesh, in our DFT code, 3 runs (744 atoms): 150 to 160 s each on one H100.", "r²SCAN single point of the defect in the dipole's cell, with a search for lower electronic states, in our DFT code (744 atoms): 386 s on one H100.", "r²SCAN single point of the host alone in the dipole's cell, with a search for lower electronic states, in our DFT code (744 atoms): 344 s on one H200.", "RPBE single point of the defect in the dipole's cell, with a search for lower electronic states, in our DFT code (744 atoms): 205 s on one H100.", "RPBE single point of the host alone in the dipole's cell, with a search for lower electronic states, in our DFT code (744 atoms): 210 s on one H200.", "PBEsol relaxation of the host alone in the perfect supercell, with a search for lower electronic states, in our DFT code (288 atoms): 783 s on 16 vCPUs (AMD EPYC).", "PBEsol relaxation of the defect in the perfect supercell, with a search for lower electronic states, in our DFT code (288 atoms): 31 s on one H100.", "PBEsol single point of the host alone in the perfect supercell, on a finer mesh, in our DFT code (288 atoms): 35 s on one H200.", "PBEsol single point of the defect in the perfect supercell, on a finer mesh, in our DFT code (288 atoms): 34 s on one H100.", "r²SCAN single point of the defect in the perfect supercell, with a search for lower electronic states, in our DFT code (288 atoms): 45 s on one H100.", "r²SCAN single point of the host alone in the perfect supercell, with a search for lower electronic states, in our DFT code (288 atoms): 1,391 s on 16 vCPUs (AMD EPYC).", "RPBE single point of the defect in the perfect supercell, with a search for lower electronic states, in our DFT code (288 atoms): 29 s on one H100.", "RPBE single point of the host alone in the perfect supercell, with a search for lower electronic states, in our DFT code (288 atoms): 789 s on 16 vCPUs (AMD EPYC)."]}